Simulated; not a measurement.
{"material": "Cmc2₁ Si₂N₂O(110) on Fm-3m ZrO₂(110)", "family": "junctions of semiconductors and insulators", "design": {"substrate": "ZrO2 Fm-3m", "film": "Si2N2O", "fit": 1}, "method": "One abrupt interface between two stoichiometric slabs in vacuum, at 0 K, with the film strained to the substrate. Indices are on the axes of each space group's standard setting. Each crystal was relaxed beforehand in r²SCAN+rVV10 in VASP. The learned potential PET-MAD ranked its faces and endings, and with D3 chose the arrangement, and but for magnetic metals and some other magnets set the film's thinning and inner displacements and each slab's far face, which DFT holds as they are. r²SCAN+rVV10 in our DFT code (PAW, 480 eV, dipole correction) relaxed up to 6 Å on each side of the interface, and the same atoms of each slab alone, for up to three pairs of endings. The values are those of the pair with the highest work of separation less the cost of its two cuts, which is the potential's less what the bare slabs gain in DFT. Band edges are those of the unstrained bulk crystals in HSE06, plus any spin–orbit shift from r²SCAN in VASP, lined up by the atoms' potentials in each slab's middle, and followed to the interface along any field there.", "check_against_measurements": {"summary": "The valence offsets were compared with published measurements on 103 pairs, whatever face was measured, and the conduction offsets on 40, many of them derived from measured gaps. They were 0.91 and 0.93 eV off (root mean square). Half of the valence offsets were within 0.38 eV, but 19 missed by over 1 eV, and the worst by 3.9 eV. Sorted afterwards, those with a face that is said to be made neutral by a partly filled plane, or with a warning of a field, did no better than predicting no change, and those with a gap of over 6 eV were about 1.2 eV off. The work and the dipole are unchecked. About a fifth of the library was added after this comparison: most of its magnets, ordered alloys and semimetals, every crystal of over 24 atoms, and those with Pr, Nd or a noble gas.", "properties": {"valence offset": {"bar": "missed, with a mean error in a change of 0.92 eV, against a bar of 0.35 and 1.76 for predicting no change", "least_change_taken_as_resolved": "0.95 eV"}, "conduction offset": {"bar": "missed, with a mean error in a change of 0.70 eV, against a bar of 0.35 and 1.42 for predicting no change", "least_change_taken_as_resolved": "0.95 eV"}}}, "known_limit": "Our DFT code often warns that a k-mesh, which is shifted off Γ, lacks the crystal's symmetry. For 107 bulk crystals with that warning, the HSE06 gaps were within 0.1 eV of VASP's. Its effect on the slabs is untested.", "warnings": ["Nothing tests how far the two crystals would react in time, or whether this interface could be grown. Other faces, endings or oxygen contents can give very different values."], "caution": "Some of these results are doubtful; see the notes after them.", "substrate": {"formula": "ZrO2", "space_group": "Fm-3m", "lattice_lengths_A": [5.081, 5.081, 5.081], "face": "(110)", "cells_in_the_ending": 1, "outer_planes_before_relaxing": "ZrO₂, ZrO₂ at 1.8 Å", "on_the_relaxed_bare_face": "each element's outermost atom lies at a depth of 0.0 Å for O and 0.3 Å for Zr", "hse06_gap_eV": 5.0, "r2scan_rvv10_gap_without_spin_orbit_coupling_eV": 3.89, "spin_orbit_coupling_included": true, "bare_ionisation_energy_eV": 6.54, "bare_electron_affinity_eV": 1.54}, "film": {"formula": "Si2N2O", "space_group": "Cmc2_1", "lattice_lengths_A": [8.874, 5.489, 4.849], "face": "(110)", "cells_in_the_ending": 1, "outer_planes_before_relaxing": "SiN, O at 0.6 Å, N at 1.2 Å, Si₂ at 1.6 Å", "on_the_relaxed_bare_face": "each element's outermost atom lies at a depth of 0.0 Å for N, 0.4 Å for Si and 0.5 Å for O", "note": "The lattice lengths are the unstrained crystal's, and the bare levels the strained film's.", "hse06_gap_eV": 6.65, "r2scan_rvv10_gap_without_spin_orbit_coupling_eV": 5.54, "spin_orbit_coupling_included": false, "bare_ionisation_energy_eV": 8.02, "bare_electron_affinity_eV": 1.37}, "fit": "2 cells of Si₂N₂O(110) on 3 of ZrO₂(110), with [001] along [001], in 54.8 Å² and 179 atoms; the film is strained by +4.8% and +3.3% in the plane and −2.4% along its normal", "values": {"valence_offset_eV": 0.46, "conduction_offset_eV": 2.12, "work_of_separation_J_per_m2": 2.37, "shortest_distance_across_A": 1.64, "interface_dipole_eV": 1.94, "alignment": "staggered (type II), with the lower conduction edge in ZrO₂ and the higher valence edge in Si₂N₂O"}, "standard_errors": {}, "definitions": {"valence_offset_eV": "The film's valence edge less the substrate's.", "conduction_offset_eV": "The film's conduction edge less the substrate's.", "work_of_separation_J_per_m2": "The energy to part the interface into two relaxed slabs, with the film still strained.", "shortest_distance_across_A": "The shortest distance between an atom of the substrate and one of the film.", "interface_dipole_eV": "How far joining raises the film's levels against the substrate's, from where a common vacuum level puts them."}, "search": ["the learned potential PET-MAD, with D3's dispersion, relaxed 32 placings, and has a work of separation of 2.46 J/m² for this one", "ZrO₂ ends, before relaxing and in one cell of its face, in ZrO₂, ZrO₂ at 1.8 Å", "Si₂N₂O ends, before relaxing and in one cell of its face, in SiN, O at 0.6 Å, N at 1.2 Å, Si₂ at 1.6 Å"], "other_endings": [], "bonding": "shortest distance across 1.64 Å (Si–O, the film's atom first); contacts within 1.17 times their covalent radii and 0.7 Å of both atoms' shortest: Si–O 3.7 per nm² at 1.64 Å, N–Zr 5.5 per nm² at 2.12–2.67 Å", "structure": {"cell_A": [[0.0, 5.081, 0.0], [-10.778, 0.0, 0.0], [0.0, 0.0, 50.4]], "symbols": "Zr O O Zr O O Zr O O Zr O O Zr O O Zr O O Zr O O Zr O O Zr O O Zr O O Zr O O Zr O O Zr O O Zr O O Zr O O Zr O O Zr O O Zr O O Zr O O Zr O O Zr O O Zr O O Zr O O Zr O O Zr O O Zr O O Zr O O Zr O O Zr O O Zr O O Zr O O Zr O O Zr O O N Si O N Si Si N O Si N N Si O N Si Si N O Si N N Si O N Si Si N O Si N N Si O N Si Si N O Si N N Si O N Si Si N O Si N N Si O N Si Si N O Si N N Si O N Si Si N O Si N N Si O N Si Si N O Si N", "substrate_atoms": 99, "positions_from_the_learned_potential_A": [[-7.18, 5.08, 7.23], [-5.39, 1.23, 6.97], [-5.39, 3.86, 6.96], [-5.39, 2.54, 8.62], [-7.18, 3.8, 8.8], [-7.18, 1.27, 8.8], [-7.19, 0.0, 10.67], [-5.39, 1.27, 10.6], [-5.39, 3.82, 10.6], [-5.39, 2.54, 12.38], [-7.19, 3.81, 12.38], [-7.19, 1.27, 12.38], [-7.19, 0.0, 14.18], [-5.39, 1.27, 14.18], [-5.39, 3.81, 14.18], [-5.39, 2.54, 15.98], [-7.19, 3.81, 15.98], [-7.19, 1.27, 15.98], [-7.19, 0.0, 17.77], [-5.39, 1.27, 17.77], [-5.39, 3.81, 17.77], [-5.39, 2.54, 19.57], [-7.19, 3.81, 19.57], [-7.19, 1.27, 19.57], [-7.13, 5.04, 21.35], [-5.41, 1.07, 21.28], [-5.38, 3.63, 21.4], [-5.4, 2.57, 23.33], [-7.28, 3.86, 23.09], [-7.09, 1.31, 23.22], [-7.03, 0.01, 24.92], [-5.29, 1.2, 25.05], [-5.36, 3.82, 24.9], [-3.59, 5.08, 7.23], [-1.8, 1.23, 6.97], [-1.8, 3.86, 6.96], [-1.79, 2.54, 8.62], [-3.59, 3.8, 8.8], [-3.59, 1.27, 8.8], [-3.59, 0.0, 10.67], [-1.8, 1.27, 10.6], [-1.8, 3.82, 10.6], [-1.8, 2.54, 12.38], [-3.59, 3.81, 12.38], [-3.59, 1.27, 12.38], [-3.59, 0.0, 14.18], [-1.8, 1.27, 14.18], [-1.8, 3.81, 14.18], [-1.8, 2.54, 15.98], [-3.59, 3.81, 15.98], [-3.59, 1.27, 15.98], [-3.59, 0.0, 17.77], [-1.8, 1.27, 17.77], [-1.8, 3.81, 17.77], [-1.8, 2.54, 19.57], [-3.59, 3.81, 19.57], [-3.59, 1.27, 19.57], [-3.65, 5.06, 21.35], [-1.87, 1.17, 21.34], [-1.58, 3.67, 21.48], [-1.86, 2.41, 23.14], [-3.52, 3.87, 23.1], [-3.73, 1.35, 23.1], [-3.67, 5.06, 24.85], [-1.8, 0.58, 24.2], [-2.51, 3.11, 25.3], [-10.78, 5.08, 7.23], [-8.98, 1.23, 6.97], [-8.98, 3.86, 6.96], [-8.98, 2.54, 8.62], [-10.78, 3.8, 8.8], [-10.78, 1.27, 8.8], [-0.0, 0.0, 10.67], [-8.98, 1.27, 10.6], [-8.98, 3.82, 10.6], [-8.98, 2.54, 12.38], [0.0, 3.81, 12.38], [0.0, 1.27, 12.38], [0.0, 0.0, 14.18], [-8.98, 1.27, 14.18], [-8.98, 3.81, 14.18], [-8.98, 2.54, 15.98], [0.0, 3.81, 15.98], [0.0, 1.27, 15.98], [0.0, 0.0, 17.77], [-8.98, 1.27, 17.77], [-8.98, 3.81, 17.77], [-8.98, 2.54, 19.57], [0.0, 3.81, 19.57], [0.0, 1.27, 19.57], [-10.76, 0.04, 21.27], [-8.87, 1.14, 21.36], [-9.24, 3.63, 21.5], [-8.91, 2.39, 23.25], [-10.75, 3.48, 23.97], [-10.73, 1.25, 22.99], [-0.1, 0.05, 24.96], [-9.08, 0.76, 24.69], [-8.07, 3.17, 25.34], [-6.59, 3.34, 43.44], [-6.2, 4.83, 42.99], [-4.69, 0.27, 42.9], [-7.41, 0.78, 42.39], [-7.15, 2.51, 42.1], [-3.46, 5.02, 41.83], [-8.64, 3.3, 41.52], [-5.96, 2.58, 40.94], [-4.4, 2.47, 40.47], [-3.95, 0.77, 40.38], [-4.29, 3.31, 38.95], [-3.88, 5.01, 38.86], [-7.73, 0.1, 38.32], [-5.04, 0.75, 37.83], [-4.78, 2.47, 37.51], [-6.48, 5.02, 37.28], [-6.22, 3.3, 36.95], [-3.52, 2.64, 36.47], [-7.37, 2.48, 35.92], [-6.96, 0.77, 35.83], [-7.29, 3.31, 34.4], [-6.86, 5.02, 34.31], [-5.33, 0.1, 33.76], [-8.02, 0.75, 33.28], [-7.76, 2.47, 32.95], [-4.07, 5.02, 32.72], [-3.81, 3.3, 32.39], [-6.5, 2.64, 31.92], [-4.97, 2.48, 31.35], [-4.54, 0.78, 31.28], [-4.92, 3.33, 29.85], [-4.46, 5.02, 29.76], [-8.31, 0.05, 29.28], [-5.6, 0.78, 28.74], [-5.37, 2.5, 28.38], [-7.07, 5.04, 28.19], [-6.79, 3.34, 27.79], [-4.06, 2.71, 27.4], [-7.98, 2.47, 26.82], [-7.55, 0.83, 26.83], [-1.2, 3.34, 43.44], [-0.82, 4.83, 42.99], [-10.08, 0.27, 42.9], [-2.02, 0.78, 42.39], [-1.76, 2.51, 42.1], [-8.85, 5.02, 41.83], [-3.25, 3.3, 41.52], [-0.57, 2.58, 40.94], [-9.78, 2.47, 40.47], [-9.34, 0.77, 40.38], [-9.68, 3.31, 38.95], [-9.27, 5.01, 38.86], [-2.34, 0.1, 38.32], [-10.42, 0.75, 37.83], [-10.16, 2.47, 37.51], [-1.09, 5.02, 37.28], [-0.83, 3.3, 36.95], [-8.91, 2.64, 36.47], [-1.99, 2.48, 35.92], [-1.57, 0.77, 35.83], [-1.9, 3.31, 34.4], [-1.48, 5.02, 34.31], [-10.72, 0.1, 33.76], [-2.63, 0.75, 33.28], [-2.37, 2.47, 32.95], [-9.46, 5.02, 32.72], [-9.2, 3.3, 32.39], [-1.11, 2.64, 31.92], [-10.36, 2.47, 31.37], [-9.95, 0.77, 31.27], [-10.31, 3.31, 29.86], [-9.86, 5.01, 29.75], [-2.92, 0.05, 29.24], [-0.23, 0.74, 28.68], [-10.77, 2.48, 28.41], [-1.72, 5.01, 28.13], [-1.38, 3.31, 27.77], [-9.53, 2.7, 27.38], [-2.55, 2.43, 26.79], [-2.2, 0.74, 26.71]], "relaxed_positions_A": [[-7.18, 5.08, 7.23], [-5.39, 1.23, 6.97], [-5.39, 3.86, 6.96], [-5.39, 2.54, 8.62], [-7.18, 3.8, 8.8], [-7.18, 1.27, 8.8], [-7.19, 0.0, 10.67], [-5.39, 1.27, 10.6], [-5.39, 3.82, 10.6], [-5.39, 2.54, 12.38], [-7.19, 3.81, 12.38], [-7.19, 1.27, 12.38], [-7.19, 0.0, 14.18], [-5.39, 1.27, 14.18], [-5.39, 3.81, 14.18], [-5.39, 2.54, 15.98], [-7.19, 3.81, 15.98], [-7.19, 1.27, 15.98], [-7.19, 0.0, 17.77], [-5.39, 1.27, 17.77], [-5.39, 3.81, 17.77], [-5.39, 2.54, 19.57], [-7.19, 3.81, 19.57], [-7.19, 1.27, 19.57], [-7.15, 5.02, 21.37], [-5.42, 1.06, 21.27], [-5.38, 3.62, 21.39], [-5.4, 2.56, 23.32], [-7.27, 3.83, 23.09], [-7.08, 1.27, 23.21], [-7.03, -0.01, 24.93], [-5.28, 1.18, 25.03], [-5.35, 3.8, 24.91], [-3.59, 5.08, 7.23], [-1.8, 1.23, 6.97], [-1.8, 3.86, 6.96], [-1.79, 2.54, 8.62], [-3.59, 3.8, 8.8], [-3.59, 1.27, 8.8], [-3.59, 0.0, 10.67], [-1.8, 1.27, 10.6], [-1.8, 3.82, 10.6], [-1.8, 2.54, 12.38], [-3.59, 3.81, 12.38], [-3.59, 1.27, 12.38], [-3.59, 0.0, 14.18], [-1.8, 1.27, 14.18], [-1.8, 3.81, 14.18], [-1.8, 2.54, 15.98], [-3.59, 3.81, 15.98], [-3.59, 1.27, 15.98], [-3.59, 0.0, 17.77], [-1.8, 1.27, 17.77], [-1.8, 3.81, 17.77], [-1.8, 2.54, 19.57], [-3.59, 3.81, 19.57], [-3.59, 1.27, 19.57], [-3.66, 5.06, 21.36], [-1.86, 1.15, 21.32], [-1.58, 3.66, 21.48], [-1.86, 2.39, 23.15], [-3.54, 3.85, 23.1], [-3.73, 1.34, 23.08], [-3.67, 5.04, 24.85], [-1.82, 0.51, 24.11], [-2.49, 3.06, 25.27], [-10.78, 5.08, 7.23], [-8.98, 1.23, 6.97], [-8.98, 3.86, 6.96], [-8.98, 2.54, 8.62], [-10.78, 3.8, 8.8], [-10.78, 1.27, 8.8], [-0.0, 0.0, 10.67], [-8.98, 1.27, 10.6], [-8.98, 3.82, 10.6], [-8.98, 2.54, 12.38], [0.0, 3.81, 12.38], [0.0, 1.27, 12.38], [0.0, 0.0, 14.18], [-8.98, 1.27, 14.18], [-8.98, 3.81, 14.18], [-8.98, 2.54, 15.98], [0.0, 3.81, 15.98], [0.0, 1.27, 15.98], [0.0, 0.0, 17.77], [-8.98, 1.27, 17.77], [-8.98, 3.81, 17.77], [-8.98, 2.54, 19.57], [0.0, 3.81, 19.57], [0.0, 1.27, 19.57], [-10.76, 0.04, 21.28], [-8.88, 1.15, 21.36], [-9.21, 3.65, 21.49], [-8.9, 2.38, 23.28], [-10.73, 3.48, 24.0], [-10.73, 1.26, 23.0], [-0.13, 0.07, 24.96], [-9.08, 0.74, 24.7], [-8.03, 3.13, 25.34], [-6.53, 3.32, 43.43], [-6.14, 4.81, 42.98], [-4.63, 0.25, 42.89], [-7.34, 0.76, 42.39], [-7.08, 2.49, 42.1], [-3.39, 5.0, 41.82], [-8.57, 3.28, 41.51], [-5.9, 2.56, 40.93], [-4.33, 2.45, 40.46], [-3.88, 0.75, 40.38], [-4.23, 3.29, 38.95], [-3.81, 4.99, 38.85], [-7.67, 0.08, 38.31], [-4.97, 0.73, 37.83], [-4.71, 2.45, 37.5], [-6.42, 5.0, 37.27], [-6.15, 3.28, 36.94], [-3.46, 2.62, 36.47], [-7.31, 2.46, 35.91], [-6.89, 0.75, 35.82], [-7.22, 3.29, 34.4], [-6.8, 5.0, 34.3], [-5.26, 0.08, 33.76], [-7.95, 0.73, 33.27], [-7.69, 2.45, 32.95], [-4.01, 5.0, 32.72], [-3.75, 3.28, 32.39], [-6.44, 2.62, 31.91], [-4.91, 2.46, 31.35], [-4.47, 0.76, 31.26], [-4.85, 3.31, 29.84], [-4.4, 5.0, 29.75], [-8.25, 0.02, 29.28], [-5.54, 0.75, 28.72], [-5.3, 2.47, 28.37], [-7.01, 5.02, 28.19], [-6.73, 3.32, 27.78], [-4.0, 2.67, 27.38], [-7.94, 2.44, 26.83], [-7.51, 0.8, 26.83], [-1.14, 3.32, 43.43], [-0.75, 4.81, 42.98], [-10.02, 0.25, 42.89], [-1.95, 0.76, 42.39], [-1.69, 2.49, 42.1], [-8.78, 5.0, 41.82], [-3.19, 3.28, 41.51], [-0.51, 2.56, 40.93], [-9.72, 2.45, 40.46], [-9.27, 0.75, 40.38], [-9.62, 3.29, 38.95], [-9.2, 4.99, 38.85], [-2.28, 0.08, 38.31], [-10.36, 0.73, 37.83], [-10.1, 2.45, 37.5], [-1.03, 5.0, 37.27], [-0.76, 3.28, 36.94], [-8.85, 2.62, 36.47], [-1.92, 2.46, 35.91], [-1.5, 0.75, 35.82], [-1.84, 3.29, 34.4], [-1.41, 5.0, 34.3], [-10.65, 0.08, 33.76], [-2.57, 0.73, 33.27], [-2.31, 2.45, 32.95], [-9.4, 5.0, 32.72], [-9.14, 3.28, 32.39], [-1.05, 2.62, 31.91], [-10.3, 2.45, 31.37], [-9.89, 0.75, 31.26], [-10.26, 3.29, 29.85], [-9.8, 4.99, 29.75], [-2.86, 0.04, 29.19], [-0.17, 0.72, 28.67], [-10.71, 2.46, 28.41], [-1.65, 4.99, 28.11], [-1.32, 3.28, 27.74], [-9.48, 2.68, 27.37], [-2.49, 2.4, 26.78], [-2.09, 0.72, 26.65]], "largest_force_eV_per_A": 0.055}, "notes_on_the_results": {"warnings": ["The joined cell has rearranged, moving an atom of O in ZrO₂ by 1.2 Å, and another search could end elsewhere."]}, "run_times": ["structure search with the learned potential PET-MAD and D3 (179 atoms): 383 s on 16 vCPUs (Intel Xeon).", "r²SCAN+rVV10 potentials and edges of a bulk crystal in our DFT code, 2 runs (3 to 10 atoms): 3 to 12 s each on 16 vCPUs (AMD EPYC).", "HSE06 band edges of a bulk crystal in our DFT code, 2 runs (3 to 10 atoms): 7 s each on 16 vCPUs (AMD EPYC, Intel Xeon).", "r²SCAN+rVV10 relaxation of a slab in our DFT code, 3 runs (80 to 179 atoms): 45 to 826 s each on 16 vCPUs (AMD EPYC).", "r²SCAN+rVV10 single point of a slab in our DFT code, 3 runs (80 to 179 atoms): 25 to 85 s each on 16 vCPUs (AMD EPYC, Intel Xeon)."]}